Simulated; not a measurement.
{"formula": "Zr2Co3Cu4", "space_group": "Fmmm", "property": "plasma frequency and Fermi velocity", "method": {"name": "r²SCAN", "program": "The DFT code and BoltzTraP2 26.3.1", "known_error": "In our tests on 28 metals, its plasma frequencies missed the measured ones by 13% in the median and were mostly too high, most of all in the magnets Fe and FeSn, at 1.7 and 2.6 times the measured."}, "notes": ["BoltzTraP2 interpolated the bands from 2116 irreducible k-points. The sums over the Fermi surface are at 300 K, without spin–orbit coupling. The plasma frequency is Drude's, unscreened. All electrons are taken to have one mean free path λ, which isn't calculated. Correlations that make electrons heavier are left out.", "These are the figures of the magnetic order that is given, and can change much with that order.", "The remaining notes are on the crystal's structure and ground state.", "r²SCAN can give a metal moments that are too large, or that the real one lacks, and can choose the wrong order."], "values": {"plasma_frequency_eV": 3.36, "rms_fermi_velocity_1e5_m_per_s": 3.18, "resistivity_times_mean_free_path_1e-16_ohm_m2": 15.2, "lowest_plasma_frequency_eV": 3.14, "highest_plasma_frequency_eV": 3.55, "resistivity_times_mean_free_path_along_best_axis_1e-16_ohm_m2": 14.1, "resistivity_times_mean_free_path_along_worst_axis_1e-16_ohm_m2": 16.7, "spin_polarisation_of_current_percent": 0}, "structure": {"cell": {"a": 4.674, "b": 8.236, "c": 12.566}, "sites": [["Zr", "8i", 0, 0, 0.3741], ["Co", "4a", 0, 0, 0], ["Co", "8e", 0.25, 0.25, 0], ["Cu", "16m", 0, 0.1627, 0.1739]], "relaxed_in": "r²SCAN", "starting_structure": "a guess, made by putting other elements into another crystal's structure, and relaxing or resizing it with learned potentials"}, "ground_state": {"method": "r²SCAN", "program": "dft", "energy_above_hull_meV_per_atom": 0, "magnetic_order": "ferromagnetic"}, "notes_on_the_results": {"notes": ["The plasma frequency is 3.55 eV along c, 3.39 along b and 3.14 along a, with a root mean square of 3.36.", "The resistivity times λ is 14.1 × 10⁻¹⁶ Ω m² along c, 15.0 along b and 16.7 along a, with a harmonic mean of 15.2.", "The mean plasma frequency is 2.38 eV for the majority spin and 2.38 eV for the minority spin, which add in squares. In these sums the two spins have 0.27 and 0.31 states per eV and atom, with root-mean-square velocities of 3.30 and 3.07 × 10⁵ m/s. With one relaxation time, the current's spin polarisation is 0%."]}, "run_times": {"this_property": ["r²SCAN single point with band energies, 12 runs (9 atoms, 768 k-points, spin-polarised): from 23 s (bands at 121 k-points) to 48 s (bands at 423 k-points) on 16 vCPUs (AMD EPYC), summing to 7.2 min.", "BoltzTraP2, band interpolation and Boltzmann transport, 4 runs (9 atoms): from 5 s (10 bands, 121 irreducible k-points) to 31 s (11 bands, 2,116 irreducible k-points) on 4 vCPUs (AMD EPYC), summing to 52 s.", "Together these used 2.0 vCPU-hours."]}}